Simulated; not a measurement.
{"formula": "Na2HAsO4", "space_group": "P2_1", "property": "orbital make-up of the electronic states", "method": {"name": "r²SCAN, with Löwdin's projections of the states", "program": "our DFT code", "known_error": "In our tests on 61 crystals, our DFT code and VASP agreed within 0.05 eV on a centre and 1 point on a share nine times in ten, but another choice of orbitals often changes a share by 10 to 60% of itself, and typically moves a centre by 0.1 eV, or by 0.3 for an early metal's d and 0.7 for a metal's p."}, "notes": ["Our DFT code projects the states on free atoms' orbitals, made orthogonal by Löwdin's method, and our own script averages over energy, so counts and shares are approximate.", "A shell's centre is the mean energy of the middle 80% of its filled states, over all its element's atoms, and its marks are the means around their 10% and 90% points. Its count includes its share of the bonds, so a formally empty shell has one too.", "What a shell has below the lowest energy that is counted, as in the 2s bands of N, O and F, is left out, so its count can be short.", "Energies are from the valence-band top, and states are counted down to −12 eV, or −17 for As 4s. A shell may have gaps between its marks, so its centre is a mean and needn't be a level. Weight in a distant band can pull a mark far out, and the centre too.", "The shares of the highest filled and the lowest empty state are means over any states that are degenerate with them. Those within 0.3 eV can differ, since a flatter band nearby can outweigh that state.", "The remaining notes are on the crystal's structure and ground state.", "The gap in r²SCAN is typically 20 to 30% too narrow, by our tests."], "caution": "Some of these results are doubtful; see the notes after them.", "values": {"filled_shells": {"H 1s": {"electrons_per_atom": 0.4, "centre_eV": -6.43, "lower_mark_eV": -8.4, "upper_mark_eV": -3.7}, "As 4s": {"electrons_per_atom": 0.5, "centre_eV": -7.85, "lower_mark_eV": -8.4, "upper_mark_eV": -5.7}, "As 4p": {"electrons_per_atom": 1.2, "centre_eV": -3.99, "lower_mark_eV": -6.0, "upper_mark_eV": -2.3}, "O 2p": {"electrons_per_atom": 5.0, "centre_eV": -1.84, "lower_mark_eV": -5.5, "upper_mark_eV": -0.2}}, "shares_within_0.3_eV_of_the_valence_band_top_percent": {"O 2p": 98, "the rest": 1}, "shares_within_0.3_eV_of_the_conduction_band_bottom_percent": {"O 2p": 14, "As 4s": 11, "H 1s": 2, "the rest": 73}, "shares_of_the_highest_filled_state_percent": {"O 2p": 99, "the rest": 1}, "shares_of_the_lowest_empty_state_percent": {"O 2p": 11, "As 4s": 10, "H 1s": 2, "the rest": 77}}, "structure": {"cell": {"a": 5.565, "b": 6.975, "c": 5.636, "beta": 115.21}, "sites": [["Na", "2a", 0.0028, 0, 0.4918], ["Na", "2a", 0.384, 0.2512, 0.2894], ["H", "2a", 0.0382, 0.5191, 0.0374], ["As", "2a", 0.3437, 0.7633, 0.1156], ["O", "2a", 0.2048, 0.9517, 0.1987], ["O", "2a", 0.2072, 0.5588, 0.1987], ["O", "2a", 0.2487, 0.7534, 0.792], ["O", "2a", 0.3324, 0.2511, 0.6916]], "relaxed_in": "r²SCAN", "starting_structure": "a guess, made by putting other elements into another crystal's structure, and relaxing or resizing it with learned potentials"}, "ground_state": {"method": "r²SCAN", "program": "our DFT code", "energy_above_hull_meV_per_atom": 0, "magnetic_order": "none"}, "notes_on_the_results": {"notes": ["The rest of the states lies in shells that aren't named, such as most elements' outer s, or in no orbital, as between the atoms. At the conduction-band bottom it is so large that the named shells are a poor description. Most metals' empty p shells aren't projected on, so their neighbours' counts and shares take in part of that weight."]}, "run_times": {"this_property": ["Our DFT code, r²SCAN single point with density of states (16 atoms, 100 k-points, 968-point k-mesh for the density of states): 30 s on 16 vCPUs (AMD EPYC)."]}}